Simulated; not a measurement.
{"subject": "Segregation of Ti to the Σ3 (111)[1-10] symmetric tilt boundary of Cu (fcc)", "series": ["Guests at the Σ3 (111)[1-10] symmetric tilt boundary of Cu (fcc), in which the guest changes", "Ti at the grain boundaries of Cu (fcc), in which the boundary changes", "Ti at the Σ3 (111)[1-10] symmetric tilt boundary of fcc metals, in which the host changes"], "method": "Plane-wave PAW r²SCAN, at a cutoff of 450 eV, with no spin–orbit coupling, zero-point energy or entropy. The periodic cell has 144 sites and one guest for every 0.66 nm² of the boundary, 8.8 Å from its images. Its size is fixed, and its second boundary, whose atoms are held, is 12.4 Å away. The learned potential PET-MAD proposed forms at the boundary from 15 starts. r²SCAN relaxed 2 of those forms, mostly the likeliest to be lowest. The perfect crystal, in a cell of 108 sites, was searched likewise. The starts had the guest both on sites and in holes, and an atom that it replaces goes to the perfect crystal. A guest beside a vacancy wasn't tried, and a large one may lie lower there. Relaxations ran to 0.015 eV/Å, looser than the program's default, on 6 k-points with a Gaussian smearing of 0.25 eV. Each energy is a single point on 35 k-points, at a smearing of 0.15 eV, with a search for lower electronic states, extrapolated to no smearing. In those the program solves a few k-points and interpolates to the rest, which isn't its default, and the search's trials take a coarser mesh. The other cells' meshes are about as dense. The other methods are such single points on r²SCAN's lowest structures, scaled to their own volume of Cu: PBEsol (360 eV, lengths × 0.9964) and RPBE (360 eV, lengths × 1.0269). Neighbours are an element's atoms up to 1.25 times as far as its nearest. A segregation energy is a form's energy less that of the guest's lowest form in the perfect crystal, so a negative one means that the boundary binds it. Whether the guest would dissolve or precipitate isn't tested.", "known_errors": "In our tests on 14 cases in metals, twice the area moved the lowest segregation energy by 0.04 eV on average (6% of the mean size, and at most 0.20 eV), and the change in the work of separation by 0.05 eV on average (5% of the mean size, and at most 0.39 eV). Harder searches on other potentials found a form over 0.05 eV lower, in the bulk or at the boundary, in none of 40 random cases, and on the faces in 1 of 40.", "lab_check": "This sort missed its lab check, of segregation energies in metals. Differences between guests' enthalpies in one metal were off by 0.43 eV, or 139% of their measured size. The median of three of our higher-energy boundaries stood for a polycrystal. Ours is the lowest site's energy at 0 K, while a measurement is made hot, and averages over many sites.", "clean_boundary": {"method": "r²SCAN", "crystal": "fcc", "sigma": 3, "disorientation_deg": 60.0, "energy_J_m2": 0.024, "excess_volume_A": -0.0, "work_of_separation_J_m2": 3.15, "roomiest_hole_radius_A": 1.79, "roomiest_hole_radius_in_the_bulk_A": 1.79, "repeat_in_coincidence_cells": 1, "found_by": "A search of 3,379 trials on interatomic potentials, ranked by the learned PET-MAD, varied the grains' slide, the boundary's number of atoms and its repeat, at the crystal's composition. r²SCAN relaxed the lowest candidates, and this is the lowest of those that ended soundly, or the simplest that ties with it."}, "in_the_perfect_crystal": [{"form": "in place of Cu", "r²SCAN": {"site_without_the_guest": {"neighbours": "12 Cu at a mean 2.53 Å", "Voronoi_volume_A3": 11.4}, "guest_to_neighbours_A": {"Cu": [2.57, 2.57, 2.57, 2.57, 2.57, 2.57, 2.57, 2.57, 2.57, 2.57, 2.57, 2.57]}, "guest_Voronoi_volume_A3": 12.0, "largest_move_of_the_host_A": 0.04, "guest_Bader_charge_e": 1.39}}], "at_the_boundary": [{"form": "in place of Cu, 2.1 Å from the plane", "such_places_per_nm2": 36.13, "r²SCAN": {"site_without_the_guest": {"neighbours": "12 Cu at a mean 2.53 Å", "Voronoi_volume_A3": 11.4}, "guest_to_neighbours_A": {"Cu": [2.56, 2.56, 2.56, 2.56, 2.57, 2.57, 2.57, 2.57, 2.57, 2.58, 2.58, 2.58]}, "guest_Voronoi_volume_A3": 12.0, "largest_move_of_the_host_A": 0.07, "guest_Bader_charge_e": 1.39, "segregation_energy_eV": 0.01}}, {"form": "in place of Cu, on the plane", "such_places_per_nm2": 18.06, "r²SCAN": {"site_without_the_guest": {"neighbours": "12 Cu at a mean 2.53 Å", "Voronoi_volume_A3": 11.4}, "guest_to_neighbours_A": {"Cu": [2.56, 2.56, 2.56, 2.56, 2.57, 2.57, 2.58, 2.58, 2.58, 2.58, 2.58, 2.58]}, "guest_Voronoi_volume_A3": 12.0, "largest_move_of_the_host_A": 0.07, "guest_Bader_charge_e": 1.39, "segregation_energy_eV": 0.05}}], "lowest_form": {"segregation_energy_eV": {"r²SCAN": 0.01, "PBEsol": 0.02, "RPBE": 0.01}, "agreement": "In r²SCAN, PBEsol and RPBE the value is within 0.05 eV of zero."}, "cohesion": {"method": "The cell is parted at the weakest cut that was found for the clean boundary (others may be as weak) by 13 Å of vacuum, with a dipole correction, and relaxed. The change in the work of separation is the guest's energy on the faces less that in its lowest form at the boundary (Rice and Wang's measure), so a positive one strengthens it and a negative one embrittles it. This is ideal brittle parting, with no plasticity, and it matters only as far as the guest gathers there. r²SCAN relaxed 2 of the potential's forms on the faces.", "lab_check": "This sort passed its lab check, of the sign of a guest's effect on cohesion in metals. Most of those measurements are loose, and the size of the change is unchecked.", "with_the_guest_in_its_lowest_form_on_or_just_under_either_face": {"form": "in place of Cu, 1.9 Å beneath the outermost plane of a face", "r²SCAN": {"site_without_the_guest": {"neighbours": "12 Cu at a mean 2.52 Å", "Voronoi_volume_A3": 11.3}, "guest_to_neighbours_A": {"Cu": [2.53, 2.53, 2.53, 2.56, 2.56, 2.56, 2.56, 2.56, 2.56, 2.64, 2.64, 2.64]}, "guest_Voronoi_volume_A3": 12.0, "largest_move_of_the_host_A": 0.15, "guest_Bader_charge_e": 1.4, "change_in_work_function_eV": -0.02, "segregation_energy_eV": -0.03}, "change_in_work_of_separation_eV_per_guest": {"r²SCAN": -0.05, "PBEsol": -0.05, "RPBE": -0.04}, "at_this_coverage": {"r²SCAN": {"J_m2": -0.01, "percent_of_the_clean_work": -0.4}}, "agreement": "In r²SCAN, PBEsol and RPBE the value is within 0.05 eV of zero."}, "with_the_guest_left_where_that_cut_finds_it": "the same form"}, "structure": {"about": "The lowest form at the boundary, relaxed in r²SCAN, in Å, from the guest outwards. The boundary is normal to z.", "cell": [[7.585, -4.379, 0.0], [7.585, 4.379, 0.0], [0.0, 0.0, 24.772]], "atoms": "Ti 0.00 0.00 0.00; Cu -1.28 2.22 -0.01; Cu -2.56 0.00 -0.01; Cu 2.56 0.00 -0.01; Cu 1.28 -2.22 -0.01; Cu 1.28 2.22 -0.01; Cu -1.28 -2.22 -0.01; Cu 1.28 -0.74 2.10; Cu -1.29 -0.74 2.10; Cu -0.01 1.49 2.10; Cu -1.28 0.74 -2.11; Cu 0.00 -1.49 -2.11; Cu 1.29 0.74 -2.11; Cu 0.00 -2.90 2.06; Cu 2.51 1.45 2.06; Cu -2.51 -1.45 -2.07; Cu 0.00 2.90 -2.07; Cu -2.52 1.46 2.06; Cu 2.52 -1.46 -2.07; Cu 0.00 0.00 4.14; Cu -3.79 2.19 -0.01; Cu 0.00 4.38 -0.01; Cu 3.79 2.19 -0.01; Cu 3.80 -0.73 2.06; Cu -3.80 0.73 -2.08; Cu -3.81 -0.73 2.07; Cu -1.26 -0.73 -4.15; Cu 0.01 1.45 -4.15; Cu 3.81 0.73 -2.08; Cu 1.27 -0.73 -4.15; Cu -1.26 -2.20 4.15; Cu 1.27 2.19 4.15; Cu 1.27 -2.20 4.15; Cu 2.54 0.00 4.15; Cu -2.54 0.00 4.15; Cu -1.27 2.19 4.15; Cu 5.06 0.00 -0.01; Cu -5.06 0.00 -0.01; Cu -2.54 1.46 -4.16; Cu 2.55 1.46 -4.16; Cu 0.01 -2.94 -4.16; Cu 5.04 1.46 2.06; Cu -5.04 -1.46 -2.08; Cu -5.05 1.46 2.06; Cu 5.05 -1.46 -2.08; Cu -3.78 -0.73 -4.14; Cu -1.26 3.64 -4.14; Cu -2.52 -2.92 -4.14; Cu 1.27 3.64 -4.14; Cu 3.80 -0.73 -4.14; Cu -3.79 -2.19 4.13; Cu 0.00 4.38 4.13; Cu 3.79 -2.19 4.13; Cu 0.01 -0.01 -6.21; Cu -1.26 0.73 6.20; Cu 0.01 -1.46 6.20; Cu 1.27 0.73 6.20; Cu -5.06 0.00 4.13; Cu 5.06 0.00 4.13; Cu 6.32 -0.72 2.07; Cu -6.32 0.72 -2.08; Cu -6.33 -0.72 2.06; Cu -5.05 1.46 -4.14; Cu -2.52 -0.01 -6.21; Cu -1.25 2.18 -6.21; Cu 6.33 0.72 -2.08; Cu -1.25 -2.20 -6.21; Cu 1.28 2.18 -6.21; Cu 1.28 -2.20 -6.21; Cu 2.54 -0.01 -6.21; Cu -2.52 -1.46 6.20; Cu 0.01 2.91 6.20; Cu 2.53 -1.46 6.20; Cu -3.79 0.73 6.20; Cu -2.53 2.92 6.20; Cu 3.80 0.73 6.20; Cu -3.77 -2.19 -6.21; Cu 0.01 4.36 -6.21; Cu -3.79 2.19 -6.21; Cu -5.05 -0.01 -6.21; Cu 5.07 -0.01 -6.21; Cu -5.05 -1.46 6.20; Cu -1.26 -0.73 8.26; Cu 0.01 1.45 8.26; Cu 1.27 -0.73 8.26; Cu -1.25 0.72 -8.27; Cu 0.02 -1.47 -8.27; Cu 1.28 0.72 -8.27; Cu -2.52 1.45 8.26; Cu 0.01 -2.92 8.26; Cu 2.54 1.46 8.26; Cu -2.51 -1.47 -8.27; Cu 0.02 2.91 -8.27; Cu 2.54 -1.47 -8.27; Cu -6.32 0.72 6.20; Cu 6.33 0.72 6.20; Cu -3.78 -0.73 8.26; Cu -1.26 3.64 8.26; Cu -2.52 -2.92 8.26; Cu 1.27 3.64 8.26; Cu -3.77 0.72 -8.27; Cu -2.51 2.91 -8.27; Cu 3.80 -0.73 8.26; Cu 2.55 2.91 -8.27; Cu -1.25 -3.66 -8.27; Cu 3.81 0.72 -8.27; Cu -5.05 1.46 8.26; Cu 0.01 -0.01 10.32; Cu -6.30 0.72 -8.27; Cu 0.02 1.45 -10.33; Cu -1.24 -0.74 -10.33; Cu 1.29 -0.74 -10.33; Cu -2.52 -0.01 10.32; Cu -1.25 2.18 10.32; Cu -1.25 -2.20 10.32; Cu 1.28 2.18 10.32; Cu 1.27 -2.20 10.32; Cu 2.54 -0.01 10.32; Cu -2.51 1.45 -10.33; Cu 0.02 -2.93 -10.33; Cu 2.55 1.45 -10.33; Cu -3.77 -0.74 -10.33; Cu -1.24 3.64 -10.33; Cu -2.51 -2.93 -10.33; Cu 3.82 -0.74 -10.33; Cu -3.78 2.18 10.32; Cu -3.78 -2.20 10.32; Cu -5.05 -0.01 10.31; Cu 5.07 -0.01 10.31; Cu -5.03 1.45 -10.33; Cu -6.30 -0.74 -10.33; Cu -1.25 0.72 12.38; Cu 0.02 -1.47 12.38; Cu 1.28 0.72 12.38; Cu -2.51 -1.47 12.38; Cu 0.02 2.91 12.38; Cu 2.54 -1.47 12.38; Cu -7.57 -0.01 10.32; Cu -3.78 0.72 12.38; Cu -2.51 2.91 12.38; Cu -1.25 -3.66 12.38; Cu 3.81 0.72 12.38; Cu -5.04 -1.47 12.38; Cu -6.30 0.72 12.38"}, "run_times": ["relaxations with the learned potential PET-MAD, which propose the guest's sites, 3 runs (108 to 144 atoms): 96 to 299 s each on 16 vCPUs (AMD EPYC).", "r²SCAN relaxation, 6 runs (108 to 144 atoms): 95 to 452 s each on 8 vCPUs (AMD EPYC).", "r²SCAN single point, with a search for lower electronic states, in the DFT code, 4 runs (108 to 144 atoms): 354 to 921 s each on 16 vCPUs (AMD EPYC).", "PBEsol stresses of the perfect crystal, for its lattice, in the DFT code (1 atoms): 4 s on 16 vCPUs (AMD EPYC).", "PBEsol single point, with a search for lower electronic states, in the DFT code, 2 runs (108 atoms): 319 to 601 s each on 8 vCPUs (AMD EPYC).", "RPBE stresses of the perfect crystal, for its lattice, in the DFT code (1 atoms): 5 s on 16 vCPUs (AMD EPYC).", "RPBE single point, with a search for lower electronic states, in the DFT code, 2 runs (108 atoms): 466 to 1,300 s each on 8 vCPUs (AMD EPYC).", "r²SCAN relaxation, 5 runs (144 atoms): 13 to 25 s each on one H200.", "r²SCAN single point, with a search for lower electronic states, in the DFT code, 2 runs (144 atoms): 33 to 38 s each on one H200.", "PBEsol single point, with a search for lower electronic states, in the DFT code, 3 runs (144 atoms): 34 to 45 s each on one H200.", "PBEsol single point, with a search for lower electronic states, in the DFT code (144 atoms): 351 s on 16 vCPUs (AMD EPYC).", "RPBE single point, with a search for lower electronic states, in the DFT code, 2 runs (144 atoms): 34 to 36 s each on one H100.", "RPBE single point, with a search for lower electronic states, in the DFT code (144 atoms): 362 s on 16 vCPUs (AMD EPYC).", "r²SCAN relaxation (144 atoms): 144 s on 16 vCPUs (AMD EPYC).", "r²SCAN single point, with a search for lower electronic states, in the DFT code (144 atoms): 77 s on one H100.", "RPBE single point, with a search for lower electronic states, in the DFT code (144 atoms): 42 s on one H200."]}